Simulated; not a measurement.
{"series": "Reactions at a model of a hydride (silica, as SiH(OSiH3)3), at its H–Si(OSiH3)3: oxidative addition", "what_changes": "the molecule", "about": "These values are gathered from the members' own records, and the series may have further members that aren't given here. A pair of members is compared in the methods that have both. The methods disagree on it if two put it in opposite orders, each by more than any stated margin, and it's otherwise too close to tell if one is within that margin. Signs are counted likewise. A percentage is null where the mean size is within the margin. Agreement between methods doesn't show that they're right.", "quantities": [{"quantity": "the reaction's enthalpy at 298 K, in kJ/mol", "methods_and_checks": ["Single points in def2-TZVPD in PySCF, on ωB97X-D3(BJ) structures (or in a few cases ωB97X-V's) that the learned potential OrbMol-v2 proposed, with harmonic thermal terms. Each is one reaction of free molecules in the gas, which was listed by rule, and the pair may react faster in another way. Against measurements on small molecules, ωB97M-V missed three of our five marks. Its reaction enthalpies are off by 7 kJ/mol on average (8%) in 27 cases with no transition metal, which passed, and by 20 (24%) in 14 with one, which missed. Its 16 rates of abstraction are off threefold on average, which passed. Its 12 other rates are off twentyfold, and their changes between like cases by 106%, which missed. The worst are its only two of transition metals: Ti(NMe2)4 with NH3 is ten million times too slow, for no known reason, and Fe(CO)4 with H2, which changes spin, 20,000 times too fast. Its 20 activation energies are off by 7 kJ/mol (42%), which missed. In that order CCSD(T), which lacks that Ti case, is off by 6%, 16%, elevenfold, eightfold and 21%. Four more cases have no calculated rate. Nearly all the rates are of silanes and germanes, and none is of Mo, W, Ru, Rh or Ir, nor of an exchange between centres, a silylation, an addition to an oxo or a transfer of O. The second reactant is a small molecule that stands for one site of a surface, and its other groups only cap the bonds that would go on into the solid. It's free in the gas, so it lacks the solid's stiffness, crowding and neighbouring sites, and a cap that bends round and binds can set a value or a trend. Each molecule is taken as a monomer, though some dimerise, as many of Al's do. No site's model was checked against a measurement on a surface. So a small difference between two sites may be chance."], "members": [{"member": "CoCp(CO) + SiH(OSiH3)3 → CoH(Si(OSiH3)3)Cp(CO) (Cp is cyclopentadienyl, C5H5) (CoCp(CO) as a triplet)", "note": "CoCp(CO) is a fragment of the precursor CoCp(CO)2, and the cost of making it is left out. Its own record has doubts.", "ωB97M-V": -82.0, "PW6B95-D3(BJ)": -72.5, "PBE0-D3(BJ)": -83.0, "r²SCAN-D4": -133.1}, {"member": "Mo(CO)5 + SiH(OSiH3)3 → MoH(Si(OSiH3)3)(CO)5", "note": "Mo(CO)5 is a fragment of the precursor Mo(CO)6, and the cost of making it is left out. Its own record has doubts.", "ωB97M-V": -83.1, "PW6B95-D3(BJ)": -73.0, "PBE0-D3(BJ)": -78.2, "r²SCAN-D4": -70.1}, {"member": "Mo(MeCp)(CO)(NO) + SiH(OSiH3)3 → MoH(Si(OSiH3)3)(MeCp)(CO)(NO) (MeCp is methylcyclopentadienyl, C6H7)", "note": "Mo(MeCp)(CO)(NO) is a fragment of the precursor Mo(MeCp)(CO)2(NO), and the cost of making it is left out. Its own record has doubts.", "ωB97M-V": -169.0, "PW6B95-D3(BJ)": -162.4, "PBE0-D3(BJ)": -174.1, "r²SCAN-D4": -166.9}, {"member": "Mo(cyclo[CH2CHCHCHCHCHCH])(CO)2 + SiH(OSiH3)3 → MoH(cyclo[CH2CHCHCHCHCHCH])(Si(OSiH3)3)(CO)2", "note": "Mo(cyclo[CH2CHCHCHCHCHCH])(CO)2 is a fragment of the precursor Mo(cyclo[CH2CHCHCHCHCHCH])(CO)3, and the cost of making it is left out. Its own record has doubts.", "ωB97M-V": -127.1, "PW6B95-D3(BJ)": -125.2, "PBE0-D3(BJ)": -129.7, "r²SCAN-D4": -122.8}, {"member": "MoCp2 + SiH(OSiH3)3 → MoH(Si(OSiH3)3)Cp2 (Cp is cyclopentadienyl, C5H5) (MoCp2 as a triplet)", "note": "MoCp2 is a fragment of the precursor MoH2Cp2, and the cost of making it is left out. Its own record has doubts.", "ωB97M-V": -158.4, "PW6B95-D3(BJ)": -171.6, "PBE0-D3(BJ)": -167.0, "r²SCAN-D4": -161.8}, {"member": "Ru(C2H5)Cp(CO) + SiH(OSiH3)3 → RuH(Si(OSiH3)3)(C2H5)Cp(CO) (Cp is cyclopentadienyl, C5H5)", "note": "Ru(C2H5)Cp(CO) is a fragment of the precursor Ru(C2H5)Cp(CO)2, and the cost of making it is left out. Its own record has doubts.", "ωB97M-V": -111.5, "PW6B95-D3(BJ)": -105.2, "PBE0-D3(BJ)": -117.1, "r²SCAN-D4": -117.5}, {"member": "Ru(chd)(CO)2 + SiH(OSiH3)3 → RuH(Si(OSiH3)3)(chd)(CO)2 (chd is 1,3-cyclohexadiene, C6H8)", "note": "Ru(chd)(CO)2 is a fragment of the precursor Ru(chd)(CO)3, and the cost of making it is left out. Its own record has doubts.", "ωB97M-V": -130.2, "PW6B95-D3(BJ)": -112.7, "PBE0-D3(BJ)": -125.9, "r²SCAN-D4": -118.4}, {"member": "Ru(tmm)(CO)2 + SiH(OSiH3)3 → RuH(Si(OSiH3)3)(tmm)(CO)2 (tmm is trimethylenemethane, C4H6)", "note": "Ru(tmm)(CO)2 is a fragment of the precursor Ru(tmm)(CO)3, and the cost of making it is left out. Its own record has doubts.", "ωB97M-V": -129.3, "PW6B95-D3(BJ)": -115.0, "PBE0-D3(BJ)": -129.4, "r²SCAN-D4": -123.5}], "agreement": {"margin": 4.0, "all methods": {"on_each_member's_sign": {"agree": 8, "disagree": 0}, "on_each_pair's_order": {"agree": 18, "disagree": 5, "too_close_to_tell": 5}}, "PW6B95-D3(BJ) against ωB97M-V": {"on_each_member's_sign": {"agree": 8, "disagree": 0}, "on_each_pair's_order": {"agree": 23, "disagree": 1, "too_close_to_tell": 4}, "mean_difference": 6.62, "mean_absolute_difference_as_percent_of_the_mean_size": 8.0, "mean_absolute_difference_in_changes_between_members_as_percent_of_their_mean_size": 27.9}, "PBE0-D3(BJ) against ωB97M-V": {"on_each_member's_sign": {"agree": 8, "disagree": 0}, "on_each_pair's_order": {"agree": 24, "disagree": 0, "too_close_to_tell": 4}, "mean_difference": -1.72, "mean_absolute_difference_as_percent_of_the_mean_size": 3.3, "mean_absolute_difference_in_changes_between_members_as_percent_of_their_mean_size": 15.4}, "r²SCAN-D4 against ωB97M-V": {"on_each_member's_sign": {"agree": 8, "disagree": 0}, "on_each_pair's_order": {"agree": 19, "disagree": 4, "too_close_to_tell": 5}, "mean_difference": -2.94, "mean_absolute_difference_as_percent_of_the_mean_size": 9.8, "mean_absolute_difference_in_changes_between_members_as_percent_of_their_mean_size": 54.4}}}, {"quantity": "the enthalpy of the fastest path's highest saddle over the free reactants at 298 K, in kJ/mol", "methods_and_checks": ["Single points in def2-TZVPD in PySCF, on ωB97X-D3(BJ) structures (or in a few cases ωB97X-V's) that the learned potential OrbMol-v2 proposed, with harmonic thermal terms. Each is one reaction of free molecules in the gas, which was listed by rule, and the pair may react faster in another way. Against measurements on small molecules, ωB97M-V missed three of our five marks. Its reaction enthalpies are off by 7 kJ/mol on average (8%) in 27 cases with no transition metal, which passed, and by 20 (24%) in 14 with one, which missed. Its 16 rates of abstraction are off threefold on average, which passed. Its 12 other rates are off twentyfold, and their changes between like cases by 106%, which missed. The worst are its only two of transition metals: Ti(NMe2)4 with NH3 is ten million times too slow, for no known reason, and Fe(CO)4 with H2, which changes spin, 20,000 times too fast. Its 20 activation energies are off by 7 kJ/mol (42%), which missed. In that order CCSD(T), which lacks that Ti case, is off by 6%, 16%, elevenfold, eightfold and 21%. Four more cases have no calculated rate. Nearly all the rates are of silanes and germanes, and none is of Mo, W, Ru, Rh or Ir, nor of an exchange between centres, a silylation, an addition to an oxo or a transfer of O. The second reactant is a small molecule that stands for one site of a surface, and its other groups only cap the bonds that would go on into the solid. It's free in the gas, so it lacks the solid's stiffness, crowding and neighbouring sites, and a cap that bends round and binds can set a value or a trend. Each molecule is taken as a monomer, though some dimerise, as many of Al's do. No site's model was checked against a measurement on a surface. So a small difference between two sites may be chance."], "members": [{"member": "Mo(cyclo[CH2CHCHCHCHCHCH])(CO)2 + SiH(OSiH3)3 → MoH(cyclo[CH2CHCHCHCHCHCH])(Si(OSiH3)3)(CO)2", "note": "Its path has no saddle, so no barrier was found beyond the reaction's own enthalpy. Mo(cyclo[CH2CHCHCHCHCHCH])(CO)2 is a fragment of the precursor Mo(cyclo[CH2CHCHCHCHCHCH])(CO)3, and the cost of making it is left out. Its own record has doubts."}, {"member": "MoCp2 + SiH(OSiH3)3 → MoH(Si(OSiH3)3)Cp2 (Cp is cyclopentadienyl, C5H5) (MoCp2 as a triplet)", "note": "MoCp2 is a fragment of the precursor MoH2Cp2, and the cost of making it is left out. Its own record has doubts.", "ωB97M-V": 16.4, "PW6B95-D3(BJ)": 4.6, "PBE0-D3(BJ)": 9.0, "r²SCAN-D4": 11.9}, {"member": "Ru(C2H5)Cp(CO) + SiH(OSiH3)3 → RuH(Si(OSiH3)3)(C2H5)Cp(CO) (Cp is cyclopentadienyl, C5H5)", "note": "Ru(C2H5)Cp(CO) is a fragment of the precursor Ru(C2H5)Cp(CO)2, and the cost of making it is left out. Its own record has doubts.", "ωB97M-V": 34.9, "PW6B95-D3(BJ)": 30.6, "PBE0-D3(BJ)": 34.6, "r²SCAN-D4": 32.4}, {"member": "Ru(chd)(CO)2 + SiH(OSiH3)3 → RuH(Si(OSiH3)3)(chd)(CO)2 (chd is 1,3-cyclohexadiene, C6H8)", "note": "Its path has no saddle, so no barrier was found beyond the reaction's own enthalpy. Ru(chd)(CO)2 is a fragment of the precursor Ru(chd)(CO)3, and the cost of making it is left out. Its own record has doubts."}, {"member": "Ru(tmm)(CO)2 + SiH(OSiH3)3 → RuH(Si(OSiH3)3)(tmm)(CO)2 (tmm is trimethylenemethane, C4H6)", "note": "Its path has no saddle, so no barrier was found beyond the reaction's own enthalpy. Ru(tmm)(CO)2 is a fragment of the precursor Ru(tmm)(CO)3, and the cost of making it is left out. Its own record has doubts."}], "agreement": {"margin": 4.0, "all methods": {"on_each_member's_sign": {"agree": 2, "disagree": 0}, "on_each_pair's_order": {"agree": 1, "disagree": 0}}, "PW6B95-D3(BJ) against ωB97M-V": {"on_each_member's_sign": {"agree": 2, "disagree": 0}, "on_each_pair's_order": {"agree": 1, "disagree": 0}, "mean_difference": -8.05, "mean_absolute_difference_as_percent_of_the_mean_size": 31.4, "mean_absolute_difference_in_changes_between_members_as_percent_of_their_mean_size": 40.5}, "PBE0-D3(BJ) against ωB97M-V": {"on_each_member's_sign": {"agree": 2, "disagree": 0}, "on_each_pair's_order": {"agree": 1, "disagree": 0}, "mean_difference": -3.85, "mean_absolute_difference_as_percent_of_the_mean_size": 15.0, "mean_absolute_difference_in_changes_between_members_as_percent_of_their_mean_size": 38.4}, "r²SCAN-D4 against ωB97M-V": {"on_each_member's_sign": {"agree": 2, "disagree": 0}, "on_each_pair's_order": {"agree": 1, "disagree": 0}, "mean_difference": -3.5, "mean_absolute_difference_as_percent_of_the_mean_size": 13.6, "mean_absolute_difference_in_changes_between_members_as_percent_of_their_mean_size": 10.8}}}]}